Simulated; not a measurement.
{"series": "Adsorption of EtSH on hexagonal La₂O₃(0001)", "what_changes": "how the surface is ended", "about": "These values are gathered from the members' own records, and the series may have further members that aren't given here. A pair of members is compared in the methods that have both. The methods disagree on it if two put it in opposite orders, each by more than any stated margin, and it's otherwise too close to tell if one is within that margin. Signs are counted likewise. A percentage is null where the mean size is within the margin. Agreement between methods doesn't show that they're right.", "quantities": [{"quantity": "adsorption energy, in eV", "methods_and_checks": ["Plane-wave PAW DFT, with one adsorbate in a periodic slab's cell. A learned potential proposed the poses, r²SCAN+rVV10 relaxed the best, and the other functionals took its lowest structure, which they relaxed again on metals and left as it was elsewhere, so another form may be lower in them. Each value is for the lowest structure found in which the adsorbate stays whole, counted from the clean slab and the free adsorbate, and is negative for binding. A member that reacted in every start, or in effect in its lowest structure, is missing. Reactions weren't searched for and no barrier was calculated, so a member with no remark on a lower product may be only metastable too. Members can also differ in their cell, as each one's coverage shows, and unlike surfaces in their slab's thickness and in how fully they're ended."], "members": [{"member": "bare hexagonal La₂O₃(0001)", "note": "0.8 per nm²; S bonded to the surface's La at 3.20 Å; the search also met a lower product of a reaction, at -1.29 eV in r²SCAN+rVV10; its class is unchecked against measurements", "r²SCAN+rVV10": -0.61, "rev-vdW-DF2": -0.52, "RPBE-D3": -0.53, "HSE06-D3": -0.76, "ωB97M-V": -0.62}, {"member": "fluorinated hexagonal La₂O₃(0001), with 15.0 F per nm²", "note": "0.8 per nm²; S bonded to the surface's La at 3.11 Å; counted from a metastable form of the clean slab; its class is unchecked against measurements", "r²SCAN+rVV10": -0.72, "rev-vdW-DF2": -0.64, "RPBE-D3": -0.62, "HSE06-D3": -0.8, "ωB97M-V": -0.71}, {"member": "hydroxylated hexagonal La₂O₃(0001), with 10.0 OH per nm²", "note": "0.8 per nm²; S partly bonded to the surface's La at 3.58 Å, hydrogen-bonded; counted from a metastable form of the clean slab; the search also met a lower product of a reaction, at -1.17 eV in r²SCAN+rVV10; its class is unchecked against measurements", "r²SCAN+rVV10": -0.63, "rev-vdW-DF2": -0.52, "RPBE-D3": -0.54, "HSE06-D3": -0.7, "ωB97M-V": -0.58}], "agreement": {"margin": 0.05, "all methods": {"on_each_member's_sign": {"agree": 3, "disagree": 0}, "on_each_pair's_order": {"agree": 1, "disagree": 0, "too_close_to_tell": 2}}, "rev-vdW-DF2 against r²SCAN+rVV10": {"on_each_member's_sign": {"agree": 3, "disagree": 0}, "on_each_pair's_order": {"agree": 2, "disagree": 0, "too_close_to_tell": 1}, "mean_difference": 0.0933, "mean_absolute_difference_as_percent_of_the_mean_size": 14.3, "mean_absolute_difference_in_changes_between_members_as_percent_of_their_mean_size": 27.3}, "RPBE-D3 against r²SCAN+rVV10": {"on_each_member's_sign": {"agree": 3, "disagree": 0}, "on_each_pair's_order": {"agree": 2, "disagree": 0, "too_close_to_tell": 1}, "mean_difference": 0.09, "mean_absolute_difference_as_percent_of_the_mean_size": 13.8, "mean_absolute_difference_in_changes_between_members_as_percent_of_their_mean_size": 18.2}, "HSE06-D3 against r²SCAN+rVV10": {"on_each_member's_sign": {"agree": 3, "disagree": 0}, "on_each_pair's_order": {"agree": 1, "disagree": 0, "too_close_to_tell": 2}, "mean_difference": -0.1, "mean_absolute_difference_as_percent_of_the_mean_size": 15.3, "mean_absolute_difference_in_changes_between_members_as_percent_of_their_mean_size": 72.7}, "ωB97M-V against r²SCAN+rVV10": {"on_each_member's_sign": {"agree": 3, "disagree": 0}, "on_each_pair's_order": {"agree": 2, "disagree": 0, "too_close_to_tell": 1}, "mean_difference": 0.0167, "mean_absolute_difference_as_percent_of_the_mean_size": 3.6, "mean_absolute_difference_in_changes_between_members_as_percent_of_their_mean_size": 54.5}}}]}